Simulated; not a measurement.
{"material": "Cmc2₁ Gd₃GaO₆(110) on P4₂/nmc ZrO₂(100)", "family": "junctions of semiconductors and insulators", "design": {"substrate": "ZrO2 P4_2/nmc", "film": "Gd3GaO6", "fit": 1}, "method": "One abrupt interface between two stoichiometric slabs in vacuum, at 0 K, with the film strained to the substrate. Each crystal was relaxed beforehand in r²SCAN+rVV10 in VASP. The learned potential PET-MAD ranked its faces and endings, and with D3 chose the arrangement, and but for a ferromagnet set the film's thinning and inner displacements and each slab's far face, which DFT holds as they are. r²SCAN+rVV10 in our DFT code (PAW, 480 eV, dipole correction) relaxed up to 6 Å on each side of the interface, and the same atoms of each slab alone, for up to three pairs of endings. The values are those of the pair with the highest work of separation less what its two cuts cost in the potential. Band edges are those of the unstrained bulk crystals in HSE06, plus any spin–orbit shift from r²SCAN in VASP, lined up by the atoms' potentials in each slab's middle, and followed to the interface along any field there.", "check_against_measurements": {"summary": "The valence offsets were compared with published measurements on 103 pairs, whatever face was measured, and the conduction offsets on 40, many of them derived from measured gaps. They were 0.91 and 0.93 eV off (root mean square). Half of the valence offsets were within 0.38 eV, but 19 missed by over 1 eV, and the worst by 3.9 eV. Sorted afterwards, those with a face that is said to be made neutral by a partly filled plane, or with a warning of a field, did no better than predicting no change, and those with a gap of over 6 eV were about 1.2 eV off. The work and the dipole are unchecked. About a fifth of the library was added after this comparison: most of its magnets, ordered alloys and semimetals, every crystal of over 24 atoms, and those with Pr, Nd or a noble gas.", "properties": {"valence offset": {"bar": "missed, with a mean error in a change of 0.92 eV, against a bar of 0.35 and 1.76 for predicting no change", "least_change_taken_as_resolved": "0.95 eV"}, "conduction offset": {"bar": "missed, with a mean error in a change of 0.70 eV, against a bar of 0.35 and 1.42 for predicting no change", "least_change_taken_as_resolved": "0.95 eV"}}}, "known_limit": "Where our DFT code holds a lanthanide's 4f shell in the core, it uses pslibrary's PAW files with an added f projector. That projector was set by agreement with VASP, so a repeat in VASP isn't wholly independent.", "warnings": ["The 4f electrons of Gd are held in the core, as for a trivalent atom.", "Nothing tests whether the two crystals would react, or whether this interface could be grown. Other faces, endings or oxygen contents can give very different values."], "substrate": {"formula": "ZrO2", "space_group": "P4_2/nmc", "lattice_lengths_A": [3.596, 3.596, 5.201], "face": "(100)", "cells_in_the_ending": 1, "outer_planes_before_relaxing": "ZrO₂, ZrO₂ at 1.8 Å", "hse06_gap_eV": 5.69, "spin_orbit_coupling_included": true, "bare_ionisation_energy_eV": 7.11, "bare_electron_affinity_eV": 1.42}, "film": {"formula": "Gd3GaO6", "space_group": "Cmc2_1", "lattice_lengths_A": [8.907, 11.164, 5.448], "face": "(110)", "cells_in_the_ending": 1, "outer_planes_before_relaxing": "O, GdO at 0.4 Å, GaO at 1.2 Å, GdO at 1.9 Å", "hse06_gap_eV": 5.33, "spin_orbit_coupling_included": true, "bare_ionisation_energy_eV": 6.1, "bare_electron_affinity_eV": 0.78}, "fit": "1 cell of Gd₃GaO₆(110) on 2 of ZrO₂(100), with [001] along [001], in 37.4 Å² and 126 atoms; the film is strained by +0.7% and −4.5% in the plane and +1.8% along its normal", "values": {"valence_offset_eV": 0.78, "conduction_offset_eV": 0.41, "work_of_separation_J_per_m2": 2.1, "shortest_distance_across_A": 2.1, "interface_dipole_eV": -0.23, "alignment": "staggered (type II), with the lower conduction edge in ZrO₂ and the higher valence edge in Gd₃GaO₆"}, "standard_errors": {}, "definitions": {"valence_offset_eV": "The film's valence edge less the substrate's.", "conduction_offset_eV": "The film's conduction edge less the substrate's.", "work_of_separation_J_per_m2": "The energy to part the interface into two relaxed slabs, with the film still strained.", "shortest_distance_across_A": "The shortest distance between an atom of the substrate and one of the film.", "interface_dipole_eV": "How far joining raises the film's levels against the substrate's, from where a common vacuum level puts them."}, "search": ["the learned potential PET-MAD, with D3's dispersion, relaxed 32 placings, and has a work of separation of 2.17 J/m² for this one", "ZrO₂ ends, before relaxing and in one cell of its face, in ZrO₂, ZrO₂ at 1.8 Å", "Gd₃GaO₆ ends, before relaxing and in one cell of its face, in O, GdO at 0.4 Å, GaO at 1.2 Å, GdO at 1.9 Å", "the potential has no spin, and was given Y in place of Gd"], "other_endings": [], "bonding": "shortest distance across 2.10 Å (Ga–O, the film's atom first); contacts within 1.17 times their covalent radii and 0.7 Å of both atoms' shortest: Ga–O 2.7 per nm² at 2.10 Å, O–Zr 5.3 per nm² at 2.10–2.14 Å, Gd–O 5.3 per nm² at 2.29–2.59 Å", "structure": {"cell_A": [[0.0, 5.201, 0.0], [-7.192, 0.0, 0.0], [0.0, 0.0, 53.76]], "symbols": "Zr O O Zr O O Zr O O Zr O O Zr O O Zr O O Zr O O Zr O O Zr O O Zr O O Zr O O Zr O O Zr O O Zr O O Zr O O Zr O O Zr O O Zr O O Zr O O Zr O O Zr O O Zr O O O Gd O Ga O Gd O O Gd O O Gd O O Gd O Ga O Gd O O Gd O Ga O Gd O O Gd O O Gd O O Gd O Ga O Gd O O Gd O Ga O Gd O O Gd O O Gd O O Gd O Ga O Gd O", "substrate_atoms": 66, "positions_from_the_learned_potential_A": [[-3.6, 2.11, 7.25], [-1.8, 0.98, 6.91], [-1.8, 3.43, 6.96], [-1.8, 4.76, 8.51], [-3.59, 0.75, 8.77], [-3.6, 3.39, 8.8], [-3.59, 2.55, 10.73], [-1.8, 1.6, 10.73], [-1.8, 4.19, 10.58], [-1.8, 0.0, 12.42], [-3.6, 1.04, 12.42], [-3.6, 3.64, 12.42], [-3.6, 2.6, 14.22], [-1.8, 1.56, 14.22], [-1.8, 4.16, 14.22], [-1.8, 0.0, 16.01], [-3.6, 1.04, 16.01], [-3.6, 3.64, 16.01], [-3.6, 2.6, 17.81], [-1.8, 1.56, 17.81], [-1.8, 4.16, 17.81], [-1.8, 0.0, 19.61], [-3.6, 1.04, 19.61], [-3.6, 3.64, 19.61], [-3.58, 2.58, 21.35], [-1.8, 1.56, 21.44], [-1.79, 4.18, 21.39], [-1.81, 5.1, 23.35], [-3.67, 0.99, 23.29], [-3.5, 3.59, 23.16], [-3.54, 2.49, 24.89], [-1.76, 1.45, 24.88], [-1.93, 4.04, 25.1], [-0.0, 2.11, 7.25], [-5.39, 0.98, 6.91], [-5.39, 3.43, 6.96], [-5.39, 4.76, 8.51], [-7.19, 0.75, 8.77], [-0.0, 3.39, 8.8], [-7.19, 2.55, 10.73], [-5.39, 1.6, 10.73], [-5.4, 4.19, 10.58], [-5.39, 0.0, 12.42], [0.0, 1.04, 12.42], [0.0, 3.64, 12.42], [0.0, 2.6, 14.22], [-5.39, 1.56, 14.22], [-5.39, 4.16, 14.22], [-5.39, 0.0, 16.01], [0.0, 1.04, 16.01], [0.0, 3.64, 16.01], [0.0, 2.6, 17.81], [-5.39, 1.56, 17.81], [-5.39, 4.16, 17.81], [-5.39, 0.0, 19.61], [0.0, 1.04, 19.61], [0.0, 3.64, 19.61], [-0.02, 2.58, 21.36], [-5.39, 1.57, 21.36], [-5.41, 4.16, 21.43], [-5.39, 5.08, 23.26], [-7.12, 0.96, 23.21], [-0.1, 3.59, 23.19], [-7.16, 2.44, 24.86], [-5.44, 1.26, 25.34], [-5.35, 3.79, 24.85], [-4.8, 0.91, 46.85], [-6.86, 1.6, 46.6], [-1.62, 0.77, 46.63], [-3.21, 1.56, 46.15], [-3.08, 3.33, 45.81], [-4.91, 4.42, 45.2], [-6.88, 3.24, 45.33], [-6.68, 0.57, 44.75], [-1.46, 4.59, 44.67], [-3.38, 0.67, 44.43], [-4.78, 3.26, 43.31], [-6.81, 2.03, 43.12], [-1.53, 3.21, 42.92], [-1.25, 0.61, 42.59], [-3.14, 1.78, 42.5], [-5.18, 0.8, 41.88], [-5.01, 4.2, 41.75], [-6.51, 3.29, 41.12], [-1.28, 4.39, 40.98], [-3.68, 3.43, 40.68], [-2.93, 0.83, 40.06], [-5.31, 1.76, 39.76], [-0.11, 0.69, 39.62], [-1.61, 1.6, 38.99], [-1.4, 3.39, 38.84], [-3.46, 4.36, 38.26], [-5.36, 3.19, 38.09], [-5.05, 0.6, 37.84], [-7.0, 4.63, 37.56], [-1.86, 0.71, 37.38], [-3.17, 3.29, 36.27], [-5.2, 2.01, 36.1], [-7.14, 3.2, 35.82], [-6.84, 0.6, 35.57], [-1.55, 1.8, 35.4], [-3.56, 0.81, 34.81], [-3.41, 4.2, 34.66], [-4.91, 3.29, 34.04], [-6.88, 4.39, 33.89], [-2.08, 3.43, 33.59], [-1.34, 0.83, 32.97], [-3.72, 1.76, 32.68], [-5.7, 0.69, 32.53], [-0.01, 1.62, 31.97], [-7.04, 3.41, 31.76], [-1.86, 4.38, 31.07], [-3.75, 3.2, 31.04], [-3.46, 0.62, 30.75], [-5.38, 4.65, 30.53], [-0.26, 0.69, 30.4], [-1.7, 3.34, 29.04], [-3.59, 2.02, 29.01], [-5.53, 3.24, 28.88], [-5.32, 0.67, 28.53], [-0.09, 1.87, 28.57], [-1.87, 0.69, 27.76], [-1.84, 4.17, 27.17], [-3.5, 3.2, 26.92], [-5.36, 4.42, 27.0], [-0.13, 3.3, 26.77]], "relaxed_positions_A": [[-3.6, 2.11, 7.25], [-1.8, 0.98, 6.91], [-1.8, 3.43, 6.96], [-1.8, 4.76, 8.51], [-3.59, 0.75, 8.77], [-3.6, 3.39, 8.8], [-3.59, 2.55, 10.73], [-1.8, 1.6, 10.73], [-1.8, 4.19, 10.58], [-1.8, 0.0, 12.42], [-3.6, 1.04, 12.42], [-3.6, 3.64, 12.42], [-3.6, 2.6, 14.22], [-1.8, 1.56, 14.22], [-1.8, 4.16, 14.22], [-1.8, 0.0, 16.01], [-3.6, 1.04, 16.01], [-3.6, 3.64, 16.01], [-3.6, 2.6, 17.81], [-1.8, 1.56, 17.81], [-1.8, 4.16, 17.81], [-1.8, 0.0, 19.61], [-3.6, 1.04, 19.61], [-3.6, 3.64, 19.61], [-3.59, 2.58, 21.36], [-1.81, 1.55, 21.45], [-1.77, 4.18, 21.38], [-1.81, 5.11, 23.34], [-3.69, 1.01, 23.29], [-3.48, 3.61, 23.15], [-3.52, 2.51, 24.89], [-1.75, 1.46, 24.86], [-1.97, 4.06, 25.11], [-0.0, 2.11, 7.25], [-5.39, 0.98, 6.91], [-5.39, 3.43, 6.96], [-5.39, 4.76, 8.51], [-7.19, 0.75, 8.77], [-0.0, 3.39, 8.8], [-7.19, 2.55, 10.73], [-5.39, 1.6, 10.73], [-5.4, 4.19, 10.58], [-5.39, 0.0, 12.42], [0.0, 1.04, 12.42], [0.0, 3.64, 12.42], [0.0, 2.6, 14.22], [-5.39, 1.56, 14.22], [-5.39, 4.16, 14.22], [-5.39, 0.0, 16.01], [0.0, 1.04, 16.01], [0.0, 3.64, 16.01], [0.0, 2.6, 17.81], [-5.39, 1.56, 17.81], [-5.39, 4.16, 17.81], [-5.39, 0.0, 19.61], [0.0, 1.04, 19.61], [0.0, 3.64, 19.61], [-0.02, 2.58, 21.37], [-5.39, 1.57, 21.34], [-5.41, 4.15, 21.43], [-5.39, 5.08, 23.26], [-7.1, 0.99, 23.19], [-0.11, 3.62, 23.21], [-7.14, 2.43, 24.86], [-5.47, 1.24, 25.38], [-5.34, 3.76, 24.83], [-4.82, 0.9, 46.99], [-6.88, 1.58, 46.73], [-1.64, 0.75, 46.76], [-3.23, 1.54, 46.28], [-3.1, 3.32, 45.94], [-4.93, 4.41, 45.33], [-6.9, 3.22, 45.46], [-6.7, 0.55, 44.88], [-1.48, 4.58, 44.8], [-3.4, 0.66, 44.56], [-4.8, 3.25, 43.44], [-6.83, 2.02, 43.26], [-1.55, 3.2, 43.05], [-1.27, 0.6, 42.73], [-3.16, 1.76, 42.63], [-5.2, 0.79, 42.01], [-5.03, 4.19, 41.88], [-6.53, 3.28, 41.26], [-1.3, 4.38, 41.11], [-3.7, 3.42, 40.81], [-2.96, 0.82, 40.19], [-5.34, 1.75, 39.9], [-0.13, 0.67, 39.75], [-1.63, 1.59, 39.12], [-1.42, 3.38, 38.97], [-3.48, 4.34, 38.39], [-5.38, 3.18, 38.23], [-5.07, 0.59, 37.97], [-7.02, 4.62, 37.69], [-1.88, 0.69, 37.51], [-3.19, 3.28, 36.41], [-5.22, 2.0, 36.24], [-7.16, 3.19, 35.96], [-6.87, 0.58, 35.7], [-1.57, 1.78, 35.53], [-3.58, 0.8, 34.94], [-3.43, 4.19, 34.8], [-4.93, 3.28, 34.17], [-6.9, 4.38, 34.02], [-2.1, 3.42, 33.73], [-1.36, 0.82, 33.1], [-3.74, 1.75, 32.81], [-5.72, 0.67, 32.67], [-0.03, 1.6, 32.09], [-7.03, 3.38, 31.85], [-1.87, 4.35, 31.19], [-3.77, 3.18, 31.11], [-3.48, 0.61, 30.85], [-5.41, 4.64, 30.61], [-0.3, 0.71, 30.49], [-1.7, 3.38, 29.09], [-3.6, 2.02, 29.08], [-5.53, 3.23, 28.9], [-5.34, 0.66, 28.62], [-0.1, 1.85, 28.61], [-1.92, 0.69, 27.77], [-1.85, 4.16, 27.2], [-3.5, 3.17, 26.93], [-5.35, 4.43, 27.02], [-0.14, 3.32, 26.76]], "largest_force_eV_per_A": 0.034}, "run_times": ["structure search with the learned potential PET-MAD and D3 (126 atoms): 282 s on 16 vCPUs (AMD EPYC).", "r²SCAN+rVV10 potentials and edges of a bulk crystal in our DFT code (6 atoms): 4 s on 16 vCPUs (AMD EPYC).", "HSE06 band edges of a bulk crystal in our DFT code (6 atoms): 6 s on 16 vCPUs (AMD EPYC).", "r²SCAN+rVV10 potentials and edges of a bulk crystal in our DFT code (20 atoms): 8 s on 16 vCPUs (AMD EPYC).", "HSE06 band edges of a bulk crystal in our DFT code (20 atoms): 67 s on 60 vCPUs (AMD EPYC).", "r²SCAN+rVV10 relaxation of a slab in our DFT code, 2 runs (60 to 126 atoms): 179 to 928 s each on 16 vCPUs (AMD EPYC, Intel Xeon).", "r²SCAN+rVV10 single point of a slab in our DFT code, 2 runs (60 to 126 atoms): 54 to 423 s each on 16 vCPUs (AMD EPYC).", "r²SCAN+rVV10 relaxation of a slab in our DFT code (66 atoms): 37 s on 16 vCPUs (AMD EPYC).", "r²SCAN+rVV10 single point of a slab in our DFT code (66 atoms): 23 s on 16 vCPUs (AMD EPYC)."]}